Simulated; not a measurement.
{"property": "segregation of a dopant, solute or vacancy to a planar fault", "host": "Mo", "host_structure": "bcc", "fault": "top of the slip by 1/2[1 1 -1] on (1 1 2)", "guest": "Cr on a site of Mo", "series": ["Guests on sites of Mo at the top of the slip by 1/2[1 1 -1] on (1 1 2) in bcc Mo"], "definition": "A segregation energy is that of the cell with the guest at a site, less that with it at the reference, 11.0 Å from the fault's middle. A negative one means that the fault binds the guest. The crystal has slipped by 0.43 of the vector, where its energy is highest, so a negative one lowers the barrier to slip.", "method": "r²SCAN, with plane waves and PAW, in a fixed periodic cell of 102 sites, in which the faults lie 22 Å apart and the guest 8.9 Å from its images. The learned potential PET-MAD, which knows no charge, relaxed 15 starts, with the guest or its neighbours pushed off each site. r²SCAN relaxed every atom, from each ideal site, keeping each start's symmetry, with each atomic plane's centre held sideways. The plane waves faded out smoothly about a cutoff of 480 eV, with Gaussian smearing of 0.2 eV, and energies are taken to zero width. It was relaxed on 4×4×1 k-points, and its energy is on 7×7×2. The DFT code's search for lower electronic states ran on each final structure, on the coarser mesh, and included magnetic ones. PBEsol and RPBE repeated the main sites as single points on r²SCAN's structures, at 390 and 390 eV. The structures were scaled by 0.993 for PBEsol and 1.008 for RPBE, which brings the pure host to that functional's own volume. There is no spin–orbit coupling, and no vibration or temperature. Neighbours are listed out to 3.33 Å, or to 1.22 times the nearest one's distance if that is more. The ideal sites, and any forms of the potential's, were relaxed both from a moment of 3.5 μB on the guest and from none.", "known_errors": "These segregation energies haven't been checked against measurements. Wider or longer cells, or denser k-meshes, moved the energies of ten substitutional solutes in nonmagnetic elemental metals by 0.005 eV (5%) on average, and at most by 0.02. Larger cells weren't tried in compounds. A search with three times the starts and no symmetry changed one of 13 cases drawn at random, none of them an interstitial, by over 0.01 eV. That was Ni in TiN, by 0.06, which can leave its site in several directions. A metal's expansion is an estimate, corrected by the finer mesh's stress and a guessed stiffness, and can differ by 0.05 Å from its relaxed structure's.", "doubts": ["Some of these results are doubtful; see the notes after them."], "segregation_energy_on_the_site_nearest_the_fault's_middle_eV": {"r2SCAN": -0.175, "PBEsol": -0.183, "RPBE": -0.162}, "agreement": "The methods agree on the sign. They span 0.021, or 12% of their mean size.", "sites": [{"height_ang": -0.75, "segregation_energy_eV": {"r2SCAN": -0.175, "PBEsol": -0.183, "RPBE": -0.162}, "r2SCAN": {"without_the_guest": {"neighbours_ang": "2 Mo at 2.701, 3 Mo at 2.724, 2 Mo at 2.729, 1 Mo at 2.857, 3 Mo at 3.147", "bader_charge_e": -0.03}, "neighbours_ang": "1 Mo at 2.507, 2 Mo at 2.597, 1 Mo at 2.620, 1 Mo at 2.634, 2 Mo at 2.642, 1 Mo at 2.922, 1 Mo at 3.026, 2 Mo at 3.122", "move_off_the_site_ang": 0.13, "bader_charge_e": 0.13, "segregation_on_the_coarser_mesh_eV": -0.192}}, {"height_ang": -2.03, "segregation_energy_eV": {"r2SCAN": -0.065, "PBEsol": 0.053, "RPBE": 0.04}, "r2SCAN": {"without_the_guest": {"neighbours_ang": "1 Mo at 2.715, 4 Mo at 2.727, 2 Mo at 2.730, 1 Mo at 2.857, 1 Mo at 3.139, 4 Mo at 3.150", "bader_charge_e": 0.02}, "neighbours_ang": "1 Mo at 2.678, 1 Mo at 2.705, 2 Mo at 2.710, 2 Mo at 2.746, 1 Mo at 2.752, 1 Mo at 2.834, 1 Mo at 3.088, 2 Mo at 3.109, 2 Mo at 3.123", "move_off_the_site_ang": 0.05, "bader_charge_e": 0.34, "moment_muB": 2.07, "segregation_on_the_coarser_mesh_eV": -0.077}}, {"height_ang": -3.32, "segregation_energy_eV": {"r2SCAN": 0.008}, "r2SCAN": {"without_the_guest": {"neighbours_ang": "1 Mo at 2.715, 3 Mo at 2.722, 4 Mo at 2.730, 1 Mo at 3.139, 3 Mo at 3.145, 2 Mo at 3.152", "bader_charge_e": 0.01}, "neighbours_ang": "1 Mo at 2.668, 2 Mo at 2.685, 1 Mo at 2.696, 1 Mo at 2.701, 3 Mo at 2.708, 1 Mo at 3.101, 3 Mo at 3.121, 2 Mo at 3.135", "move_off_the_site_ang": 0.02, "bader_charge_e": 0.26, "segregation_on_the_coarser_mesh_eV": 0.009}}, {"height_ang": -9.74, "segregation_energy_eV": {"r2SCAN": 0.004}, "r2SCAN": {"without_the_guest": {"neighbours_ang": "7 Mo at 2.728, 1 Mo at 2.732, 5 Mo at 3.150, 1 Mo at 3.154", "bader_charge_e": 0.0}, "neighbours_ang": "1 Mo at 2.694, 7 Mo at 2.701, 1 Mo at 3.124, 5 Mo at 3.131", "move_off_the_site_ang": 0.0, "bader_charge_e": 0.25, "segregation_on_the_coarser_mesh_eV": 0.0}}, {"height_ang": -11.03, "role": "the reference", "stands_at_eV": 0.0, "r2SCAN": {"without_the_guest": {"neighbours_ang": "8 Mo at 2.729, 6 Mo at 3.150", "bader_charge_e": 0.0}, "neighbours_ang": "6 Mo at 2.700, 2 Mo at 2.703, 6 Mo at 3.129", "move_off_the_site_ang": 0.0, "bader_charge_e": 0.25}}], "relaxation_volume_at_the_reference_from_the_cell's_pressure_r2SCAN_ang3": -3.7, "clean_fault_r2SCAN": {"energy_mJ_per_m2": 1591, "expansion_along_the_normal_ang": 0.18, "volume_for_each_site_ang3": 15.77}, "perfect_crystal_r2SCAN": {"space_group": "Im-3m (229)", "unstrained_cell_to_which_the_indices_refer": {"a_ang": 3.151, "b_ang": 3.151, "c_ang": 3.151, "alpha": 90.0, "beta": 90.0, "gamma": 90.0}, "bulk_modulus_at_fixed_shape_and_sites_GPa": 272}, "structures_r2SCAN": {"about": "The atoms are those nearest the guest, in Å from it, with z along the fault's normal.", "cell_ang": [[0.0, -8.912, 0.0], [8.186, 4.456, 0.0], [0.646, -2.228, 22.051]], "at_a_height_of_-0.75_ang": ["Cr 0.000 0.000 0.000", "Mo -2.504 -0.002 0.132", "Mo -0.211 2.080 1.540", "Mo -0.213 -2.084 1.536", "Mo 0.945 0.000 -2.444", "Mo 2.631 0.000 0.133", "Mo -0.846 2.218 -1.159", "Mo -0.846 -2.219 -1.161", "Mo 0.711 -0.002 2.834", "Mo -1.763 0.000 -2.459", "Mo 1.866 2.223 -1.148", "Mo 1.866 -2.225 -1.149", "Mo -2.059 0.000 2.925", "Mo 2.536 -2.255 1.622", "Mo 2.539 2.255 1.623", "Mo -2.949 2.202 1.611", "Mo -2.954 -2.202 1.614", "Mo 0.056 2.232 -3.714", "Mo 0.056 -2.234 -3.715", "Mo -3.581 -2.247 -1.149", "Mo -3.586 2.246 -1.148", "Mo 3.672 -0.001 -2.442", "Mo 0.132 4.454 0.164", "Mo 3.434 -0.001 2.882", "Mo -1.114 2.222 4.160", "Mo -1.113 -2.223 4.159", "Mo 1.604 2.220 4.166", "Mo 1.602 -2.221 4.167"], "at_the_reference": ["Cr 0.000 0.000 0.000", "Mo 0.902 0.000 -2.541", "Mo -0.902 0.000 2.541", "Mo 0.901 -2.207 1.270", "Mo -0.901 2.207 -1.270", "Mo 0.901 2.207 1.270", "Mo -0.901 -2.207 -1.270", "Mo 2.703 0.000 0.000", "Mo -2.703 0.000 0.000", "Mo 1.808 0.000 2.550", "Mo -1.808 0.000 -2.550", "Mo 1.809 -2.215 -1.274", "Mo -1.809 2.215 1.274", "Mo 1.809 2.215 -1.274", "Mo -1.809 -2.215 1.274", "Mo 0.000 -2.226 -3.849", "Mo 0.000 2.226 3.849", "Mo 0.000 2.226 -3.849", "Mo 0.000 -2.226 3.849", "Mo -3.636 0.000 2.564", "Mo 3.636 0.000 -2.564", "Mo 3.636 -2.228 1.280", "Mo -3.636 2.228 -1.280", "Mo 3.637 2.228 1.280", "Mo -3.637 -2.228 -1.280", "Mo 0.000 -4.456 0.000"]}, "notes_on_the_results": {"doubts": ["The guest's moment differs by over 1 μB between sites, so their energies are of unlike magnetic states.", "In PBEsol the largest moments at the main sites are 0, 0 and 0 μB, unlike r²SCAN's, so its energies are of another magnetic state.", "In RPBE the largest moments at the main sites are 0, 0 and 0.61 μB, unlike r²SCAN's, so its energies are of another magnetic state."]}, "run_times": ["r²SCAN relaxation of the perfect crystal, in the DFT code (1 atoms): 13 s on 8 vCPUs (AMD EPYC).", "r²SCAN single points of the perfect crystal, in the DFT code, in which at least one calculation stopped for want of memory (17 atoms): 650 s on 8 vCPUs (AMD EPYC).", "r²SCAN relaxations and single points along a slip, in the DFT code, 2 runs (17 atoms): 301 to 2,166 s each on 16 vCPUs (AMD EPYC).", "a search of a guest's sites and forms on the learned potential PET-MAD (102 atoms): 39 s on 16 vCPUs (Intel Xeon).", "r²SCAN runs of the wide cell without a guest, in the DFT code, 2 runs (102 atoms): 170 to 820 s each on 16 vCPUs (AMD EPYC).", "r²SCAN relaxation and single point of a guest at one site, in the DFT code, 4 runs (102 atoms): 2,710 to 5,119 s each on 16 vCPUs (AMD EPYC 9755, Intel Xeon, Intel Xeon 6975P-C).", "r²SCAN relaxation and single point of a guest at one site, in the DFT code, 4 runs (102 atoms): 83 to 172 s each on one H100.", "r²SCAN relaxation and single point of a guest at one site, in the DFT code, 2 runs (102 atoms): 2,344 to 3,987 s each on 32 vCPUs (AMD EPYC, Intel Xeon).", "PBEsol search for the perfect crystal's volume, in the DFT code (1 atoms): 5 s on 8 vCPUs (AMD EPYC).", "PBEsol single points on r²SCAN's structures, in the DFT code, 2 runs (102 atoms): 852 to 1,243 s each on 16 vCPUs (AMD EPYC 9755, Intel Xeon).", "PBEsol single points on r²SCAN's structures, in the DFT code (102 atoms): 40 s on one H100.", "RPBE search for the perfect crystal's volume, in the DFT code (1 atoms): 6 s on 8 vCPUs (AMD EPYC).", "RPBE single points on r²SCAN's structures, in the DFT code, 2 runs (102 atoms): 886 to 1,831 s each on 16 vCPUs (AMD EPYC 9755, Intel Xeon).", "RPBE single points on r²SCAN's structures, in the DFT code (102 atoms): 61 s on one H100."]}